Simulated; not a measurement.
{"material": "P-4m2 AlGaAs₂(100) [zincblende (110)] on C2 BaTi₂O₅(10-1)", "family": "junctions of semiconductors and insulators", "design": {"substrate": "BaTi2O5", "film": "AlGaAs2", "fit": 1}, "method": "One abrupt interface between two stoichiometric slabs in vacuum, at 0 K, with the film strained to the substrate. Indices are on the axes of each space group's standard setting. Each crystal was relaxed beforehand in r²SCAN+rVV10 in VASP. The learned potential PET-MAD ranked its faces and endings, and with D3 chose the arrangement, and but for magnetic metals and some other magnets set the film's thinning and inner displacements and each slab's far face, which DFT holds as they are. r²SCAN+rVV10 in our DFT code (PAW, 480 eV, dipole correction) relaxed up to 6 Å on each side of the interface, and the same atoms of each slab alone, for up to three pairs of endings. The values are those of the pair with the highest work of separation less the cost of its two cuts, which is the potential's less what the bare slabs gain in DFT. Band edges are those of the unstrained bulk crystals in HSE06, plus any spin–orbit shift from r²SCAN in VASP, lined up by the atoms' potentials in each slab's middle, and followed to the interface along any field there.", "check_against_measurements": {"summary": "The valence offsets were compared with published measurements on 103 pairs, whatever face was measured, and the conduction offsets on 40, many of them derived from measured gaps. They were 0.91 and 0.93 eV off (root mean square). Half of the valence offsets were within 0.38 eV, but 19 missed by over 1 eV, and the worst by 3.9 eV. Sorted afterwards, those with a face that is said to be made neutral by a partly filled plane, or with a warning of a field, did no better than predicting no change, and those with a gap of over 6 eV were about 1.2 eV off. The work and the dipole are unchecked. About a fifth of the library was added after this comparison: most of its magnets, ordered alloys and semimetals, every crystal of over 24 atoms, and those with Pr, Nd or a noble gas.", "properties": {"valence offset": {"bar": "missed, with a mean error in a change of 0.92 eV, against a bar of 0.35 and 1.76 for predicting no change", "least_change_taken_as_resolved": "0.95 eV"}, "conduction offset": {"bar": "missed, with a mean error in a change of 0.70 eV, against a bar of 0.35 and 1.42 for predicting no change", "least_change_taken_as_resolved": "0.95 eV"}}}, "known_limit": "Our DFT code often warns that a k-mesh, which is shifted off Γ, lacks the crystal's symmetry. For 107 bulk crystals with that warning, the HSE06 gaps were within 0.1 eV of VASP's. Its effect on the slabs is untested.", "warnings": ["Under this face, AlGaAs₂'s ordered cell has planes with unlike shares of Ga and Al, where a random alloy's are alike. So its bare levels and the values belong to this ordering and ending, and needn't be the alloy's.", "AlGaAs₂ is a small ordered cell, which stands for a crystal whose mixed atoms are usually disordered. Its gap and band edges may differ from a random one's by a few tenths of an eV.", "Nothing tests how far the two crystals would react in time, or whether this interface could be grown. Other faces, endings or oxygen contents can give very different values."], "caution": "Some of these results are doubtful; see the notes after them.", "substrate": {"formula": "BaTi2O5", "space_group": "C2", "lattice_lengths_A": [16.893, 3.917, 9.405], "face": "(10-1)", "cells_in_the_ending": 1, "outer_planes_before_relaxing": "O, BaTi₂O₄ at 1.4 Å, BaTiO₃ at 2.7 Å, TiO₂ at 3.1 Å (the cut goes through a plane of BaTi₂O₅, and leaves it partly filled, with O)", "on_the_relaxed_bare_face": "each element's outermost atom lies at a depth of 0.0 Å for O, 1.2 Å for Ti and 1.5 Å for Ba", "hse06_gap_eV": 3.57, "r2scan_rvv10_gap_without_spin_orbit_coupling_eV": 2.47, "spin_orbit_coupling_included": true, "bare_ionisation_energy_eV": 7.46, "bare_electron_affinity_eV": 3.89}, "film": {"formula": "AlGaAs2", "space_group": "P-4m2", "lattice_lengths_A": [3.996, 3.996, 5.672], "face": "(100)", "cells_in_the_ending": 1, "outer_planes_before_relaxing": "AlAs, GaAs at 2.0 Å", "on_the_relaxed_bare_face": "each element's outermost atom lies at a depth of 0.0 Å for As, 0.7 Å for Al and 2.1 Å for Ga", "note": "The lattice lengths are the unstrained crystal's, and the bare levels the strained film's.", "hse06_gap_eV": 1.75, "r2scan_rvv10_gap_without_spin_orbit_coupling_eV": 1.46, "spin_orbit_coupling_included": true, "bare_ionisation_energy_eV": 5.42, "bare_electron_affinity_eV": 3.67}, "fit": "3 cells of AlGaAs₂(100) on 1 of BaTi₂O₅(10-1), with [010] along [010], in 68.1 Å² and 192 atoms; the film is strained by +2.1% and −2.0% in the plane and −0.4% along its normal", "values": {"valence_offset_eV": 2.98, "conduction_offset_eV": 1.16, "work_of_separation_J_per_m2": 1.3, "shortest_distance_across_A": 1.81, "interface_dipole_eV": 0.94, "alignment": "staggered (type II), with the lower conduction edge in BaTi₂O₅ and the higher valence edge in AlGaAs₂"}, "standard_errors": {}, "definitions": {"valence_offset_eV": "The film's valence edge less the substrate's.", "conduction_offset_eV": "The film's conduction edge less the substrate's.", "work_of_separation_J_per_m2": "The energy to part the interface into two relaxed slabs, with the film still strained.", "shortest_distance_across_A": "The shortest distance between an atom of the substrate and one of the film.", "interface_dipole_eV": "How far joining raises the film's levels against the substrate's, from where a common vacuum level puts them."}, "search": ["the learned potential PET-MAD, with D3's dispersion, relaxed 96 placings of 6 pairs of endings, and has a work of separation of 1.38 J/m² for this one", "BaTi₂O₅ ends, before relaxing and in one cell of its face, in O, BaTi₂O₄ at 1.4 Å, BaTiO₃ at 2.7 Å, TiO₂ at 3.1 Å (the cut goes through a plane of BaTi₂O₅, and leaves it partly filled, with O)", "AlGaAs₂ ends, before relaxing and in one cell of its face, in AlAs, GaAs at 2.0 Å", "AlGaAs₂'s indices are on its ordered cell's axes, and its (100) is the (110) face of its parent zincblende"], "other_endings": ["in the same DFT with BaTi₂O₅ ending in TiO₂, BaTi₂O₅ at 1.5 Å, BaTiO₃ at 2.8 Å (the cut goes through a plane of BaTi₂O₅, and leaves it partly filled, with TiO₂), which ranks 0.08 J/m² behind: valence offset +2.95 eV, conduction offset +1.12 eV, dipole +1.28 eV and work of separation 1.36 J/m², with a bare ionisation energy of 7.08 eV for BaTi₂O₅ and Al–O nearest across (its joined cell's furthest atom, of O, moved 0.47 Å; less sure, for a field in a slab)", "in the same DFT with BaTi₂O₅ ending in BaTiO₃, BaTiO₃ at 1.4 Å, TiO₂ at 1.7 Å, BaTi₂O₅ at 3.0 Å (the cut goes through a plane of BaTi₂O₅, and leaves it partly filled, with BaTiO₃), which ranks 0.25 J/m² behind: valence offset +2.08 eV, conduction offset +0.26 eV, dipole +1.67 eV and work of separation 1.18 J/m², with a bare ionisation energy of 5.82 eV for BaTi₂O₅ and Al–O nearest across (its joined cell's furthest atom, of Al, moved 0.80 Å)"], "bonding": "shortest distance across 1.81 Å (Al–O, the film's atom first); contacts within 1.17 times their covalent radii and 0.7 Å of both atoms' shortest: Al–O 4.4 per nm² at 1.81–1.96 Å, As–Ti 2.9 per nm² at 2.69–2.70 Å, As–Ba 1.5 per nm² at 3.37 Å", "structure": {"cell_A": [[3.917, 0.0, 0.0], [0.0, 17.377, 0.0], [0.0, 0.0, 60.48]], "symbols": "O O Ti O Ti O O Ba O Ti O Ba O O Ti O Ba O O Ti O Ti O O O O Ti O Ti O O Ba O Ti O Ba O O Ti O Ba O O Ti O Ti O O O O Ti O Ti O O Ba O Ti O Ba O O Ti O Ba O O Ti O Ti O O O O Ti O Ti O O Ba O Ti O Ba O O Ti O Ba O O Ti O Ti O O O O Ti O Ti O O Ba O Ti O Ba O O Ti O Ba O O Ti O Ti O O Ga As Al As Ga As Al As Ga As Al As Ga As Al As Ga As Al As Ga As Al As Ga As Al As Ga As Al As Ga As Al As Ga As Al As Ga As Al As Ga As Al As Ga As Al As Ga As Al As Ga As Al As Ga As Al As Ga As Al As Ga As Al As", "substrate_atoms": 120, "positions_from_the_learned_potential_A": [[0.07, 0.15, 7.1], [2.09, 15.56, 7.92], [3.82, 15.98, 8.28], [2.0, 10.41, 8.02], [0.03, 1.39, 8.35], [1.99, 1.86, 8.38], [1.99, 7.49, 8.57], [2.0, 12.82, 8.58], [3.87, 0.0, 9.55], [2.0, 9.16, 9.19], [0.03, 3.14, 9.53], [0.02, 6.36, 9.74], [0.1, 14.67, 9.66], [0.04, 9.17, 9.82], [1.98, 3.02, 10.03], [0.05, 11.98, 10.04], [1.94, 16.49, 11.19], [2.01, 4.58, 11.06], [2.0, 10.14, 11.18], [0.07, 10.52, 11.16], [1.97, 1.85, 11.27], [3.85, 13.43, 11.35], [2.05, 13.6, 11.3], [1.99, 7.33, 11.46], [0.03, 11.92, 12.58], [0.07, 5.65, 12.67], [1.85, 5.73, 12.65], [0.01, 0.03, 12.76], [2.01, 8.62, 12.74], [0.04, 9.12, 12.75], [0.07, 14.71, 12.83], [3.91, 2.75, 12.94], [1.99, 7.28, 13.94], [0.03, 16.19, 13.98], [1.99, 10.22, 14.11], [1.97, 13.22, 14.22], [2.0, 4.53, 14.22], [1.99, 16.22, 14.34], [0.03, 10.26, 14.47], [1.99, 1.78, 14.5], [0.0, 6.37, 15.56], [0.05, 11.76, 15.59], [0.04, 17.34, 15.69], [2.0, 0.44, 15.7], [0.02, 9.05, 15.71], [1.87, 3.34, 15.75], [0.06, 3.39, 15.78], [0.03, 14.57, 15.83], [1.99, 1.68, 17.07], [2.02, 12.86, 17.12], [3.83, 12.91, 17.16], [1.98, 7.2, 17.19], [0.05, 15.81, 17.2], [2.0, 16.29, 17.22], [2.01, 4.49, 17.31], [1.96, 9.88, 17.35], [0.03, 14.46, 18.4], [1.99, 5.99, 18.43], [0.03, 0.02, 18.56], [0.01, 3.02, 18.68], [0.04, 11.71, 18.68], [0.03, 6.02, 18.8], [1.99, 0.05, 18.92], [0.03, 8.96, 18.96], [1.96, 13.55, 20.01], [2.01, 1.56, 20.05], [2.0, 7.14, 20.14], [0.05, 7.61, 20.15], [1.98, 16.22, 20.16], [3.83, 10.51, 20.2], [2.02, 10.56, 20.23], [1.99, 4.37, 20.28], [0.03, 8.85, 21.52], [0.06, 2.66, 21.57], [1.87, 2.71, 21.61], [0.02, 14.38, 21.65], [2.0, 5.61, 21.66], [0.04, 6.09, 21.67], [0.05, 11.66, 21.76], [0.0, 17.05, 21.8], [1.99, 4.26, 22.85], [0.03, 13.17, 22.88], [1.99, 7.2, 23.01], [1.97, 10.2, 23.13], [2.0, 1.51, 23.13], [1.99, 13.2, 23.25], [0.03, 7.23, 23.38], [1.99, 16.14, 23.41], [0.02, 3.31, 24.38], [0.04, 8.72, 24.53], [0.04, 14.29, 24.63], [2.0, 14.81, 24.6], [0.02, 6.02, 24.6], [1.87, 0.33, 24.69], [0.08, 0.4, 24.72], [0.02, 11.51, 24.79], [2.0, 16.08, 25.91], [2.01, 9.83, 26.08], [3.79, 9.96, 26.02], [2.01, 4.18, 26.02], [0.05, 12.83, 26.18], [1.99, 13.27, 26.21], [2.04, 1.45, 26.33], [1.95, 6.85, 26.16], [0.0, 11.42, 27.35], [2.04, 3.06, 27.3], [0.04, 14.2, 27.59], [0.03, 17.1, 27.55], [0.03, 8.7, 27.61], [0.09, 2.97, 27.79], [2.0, 14.23, 28.11], [3.91, 5.95, 27.84], [1.91, 10.47, 28.91], [1.99, 15.84, 28.66], [2.04, 4.22, 28.95], [0.18, 4.57, 29.1], [1.99, 13.04, 29.51], [3.83, 7.46, 28.97], [1.97, 7.53, 29.26], [0.34, 5.98, 30.35], [0.0, 16.49, 52.67], [1.96, 11.89, 53.38], [1.97, 13.16, 51.26], [0.01, 14.62, 51.14], [0.0, 16.09, 49.15], [1.96, 11.78, 49.2], [1.96, 13.18, 47.19], [0.0, 14.63, 47.19], [3.92, 16.08, 45.2], [1.96, 11.75, 45.2], [1.96, 13.18, 43.2], [0.0, 14.63, 43.2], [3.92, 16.08, 41.21], [1.96, 11.75, 41.21], [1.96, 13.18, 39.22], [0.0, 14.63, 39.22], [3.92, 16.08, 37.23], [1.96, 11.75, 37.23], [1.96, 13.12, 35.17], [3.91, 14.58, 35.31], [0.01, 15.99, 33.34], [1.97, 11.86, 33.04], [1.98, 13.68, 31.19], [0.03, 15.09, 31.2], [0.0, 10.7, 52.67], [1.96, 6.1, 53.38], [1.97, 7.37, 51.26], [0.01, 8.83, 51.14], [0.0, 10.3, 49.15], [1.96, 5.98, 49.2], [1.96, 7.39, 47.19], [0.0, 8.84, 47.19], [3.92, 10.28, 45.2], [1.96, 5.96, 45.2], [1.96, 7.39, 43.2], [0.0, 8.84, 43.2], [3.92, 10.28, 41.21], [1.96, 5.96, 41.21], [1.96, 7.39, 39.22], [0.0, 8.84, 39.22], [3.92, 10.28, 37.23], [1.96, 5.96, 37.23], [1.97, 7.41, 35.18], [0.01, 8.89, 35.19], [0.02, 10.38, 33.16], [1.96, 5.92, 33.19], [1.63, 7.21, 31.11], [3.72, 8.85, 31.28], [0.0, 4.91, 52.67], [1.96, 0.31, 53.38], [1.97, 1.58, 51.26], [0.01, 3.04, 51.14], [0.0, 4.51, 49.15], [1.96, 0.19, 49.2], [1.96, 1.6, 47.19], [0.0, 3.05, 47.19], [3.92, 4.49, 45.2], [1.96, 0.17, 45.2], [1.96, 1.6, 43.2], [0.0, 3.05, 43.2], [3.92, 4.49, 41.21], [1.96, 0.17, 41.21], [1.96, 1.6, 39.22], [0.0, 3.05, 39.22], [3.92, 4.49, 37.23], [1.96, 0.17, 37.23], [1.95, 1.65, 35.33], [3.91, 3.08, 35.26], [0.01, 4.49, 33.25], [1.97, 0.07, 33.52], [1.96, 1.75, 31.88], [0.0, 2.94, 31.26]], "relaxed_positions_A": [[0.07, 0.15, 7.1], [2.09, 15.56, 7.92], [3.82, 15.98, 8.28], [2.0, 10.41, 8.02], [0.03, 1.39, 8.35], [1.99, 1.86, 8.38], [1.99, 7.49, 8.57], [2.0, 12.82, 8.58], [3.87, 0.0, 9.55], [2.0, 9.16, 9.19], [0.03, 3.14, 9.53], [0.02, 6.36, 9.74], [0.1, 14.67, 9.66], [0.04, 9.17, 9.82], [1.98, 3.02, 10.03], [0.05, 11.98, 10.04], [1.94, 16.49, 11.19], [2.01, 4.58, 11.06], [2.0, 10.14, 11.18], [0.07, 10.52, 11.16], [1.97, 1.85, 11.27], [3.85, 13.43, 11.35], [2.05, 13.6, 11.3], [1.99, 7.33, 11.46], [0.03, 11.92, 12.58], [0.07, 5.65, 12.67], [1.85, 5.73, 12.65], [0.01, 0.03, 12.76], [2.01, 8.62, 12.74], [0.04, 9.12, 12.75], [0.07, 14.71, 12.83], [3.91, 2.75, 12.94], [1.99, 7.28, 13.94], [0.03, 16.19, 13.98], [1.99, 10.22, 14.11], [1.97, 13.22, 14.22], [2.0, 4.53, 14.22], [1.99, 16.22, 14.34], [0.03, 10.26, 14.47], [1.99, 1.78, 14.5], [0.0, 6.37, 15.56], [0.05, 11.76, 15.59], [0.04, 17.34, 15.69], [2.0, 0.44, 15.7], [0.02, 9.05, 15.71], [1.87, 3.34, 15.75], [0.06, 3.39, 15.78], [0.03, 14.57, 15.83], [1.99, 1.68, 17.07], [2.02, 12.86, 17.12], [3.83, 12.91, 17.16], [1.98, 7.2, 17.19], [0.05, 15.81, 17.2], [2.0, 16.29, 17.22], [2.01, 4.49, 17.31], [1.96, 9.88, 17.35], [0.03, 14.46, 18.4], [1.99, 5.99, 18.43], [0.03, 0.02, 18.56], [0.01, 3.02, 18.68], [0.04, 11.71, 18.68], [0.03, 6.02, 18.8], [1.99, 0.05, 18.92], [0.03, 8.96, 18.96], [1.96, 13.55, 20.01], [2.01, 1.56, 20.05], [2.0, 7.14, 20.14], [0.05, 7.61, 20.15], [1.98, 16.22, 20.16], [3.83, 10.51, 20.2], [2.02, 10.56, 20.23], [1.99, 4.37, 20.28], [0.03, 8.85, 21.52], [0.06, 2.66, 21.57], [1.87, 2.71, 21.61], [0.02, 14.38, 21.65], [2.0, 5.61, 21.66], [0.04, 6.09, 21.67], [0.05, 11.66, 21.76], [0.0, 17.05, 21.8], [1.99, 4.26, 22.85], [0.03, 13.17, 22.88], [1.99, 7.2, 23.01], [1.97, 10.2, 23.13], [2.0, 1.51, 23.13], [1.99, 13.2, 23.25], [0.03, 7.23, 23.38], [1.99, 16.14, 23.41], [0.02, 3.31, 24.41], [0.04, 8.73, 24.5], [0.04, 14.29, 24.62], [2.0, 14.8, 24.61], [0.02, 6.02, 24.6], [1.88, 0.32, 24.7], [0.08, 0.39, 24.71], [0.02, 11.51, 24.78], [2.0, 16.08, 25.9], [2.01, 9.82, 26.05], [3.8, 9.94, 26.02], [2.01, 4.17, 26.03], [0.05, 12.82, 26.18], [1.99, 13.27, 26.2], [2.04, 1.44, 26.33], [1.95, 6.84, 26.19], [0.01, 11.41, 27.34], [2.04, 3.05, 27.32], [0.03, 14.19, 27.58], [0.03, 17.12, 27.59], [0.03, 8.68, 27.59], [0.1, 2.96, 27.78], [1.99, 14.23, 28.11], [3.89, 5.94, 27.84], [1.92, 10.48, 28.92], [1.99, 15.85, 28.65], [2.04, 4.21, 28.94], [0.2, 4.56, 29.12], [1.98, 13.04, 29.51], [3.84, 7.45, 28.97], [1.97, 7.52, 29.23], [0.37, 5.98, 30.34], [-0.0, 16.5, 52.7], [1.96, 11.9, 53.41], [1.96, 13.17, 51.29], [0.0, 14.63, 51.17], [0.0, 16.1, 49.18], [1.96, 11.78, 49.22], [1.96, 13.19, 47.21], [-0.0, 14.64, 47.21], [3.91, 16.08, 45.22], [1.95, 11.76, 45.22], [1.96, 13.19, 43.23], [-0.0, 14.64, 43.23], [3.91, 16.08, 41.24], [1.95, 11.76, 41.24], [1.96, 13.19, 39.25], [-0.0, 14.64, 39.25], [3.91, 16.08, 37.26], [1.95, 11.76, 37.26], [1.95, 13.13, 35.2], [3.91, 14.58, 35.33], [0.01, 16.0, 33.36], [1.96, 11.87, 33.04], [1.97, 13.69, 31.2], [0.01, 15.1, 31.2], [-0.0, 10.71, 52.7], [1.96, 6.11, 53.41], [1.96, 7.38, 51.29], [0.0, 8.83, 51.17], [0.0, 10.31, 49.18], [1.96, 5.99, 49.22], [1.96, 7.39, 47.21], [-0.0, 8.84, 47.21], [3.91, 10.29, 45.22], [1.95, 5.97, 45.22], [1.96, 7.39, 43.23], [-0.0, 8.84, 43.23], [3.91, 10.29, 41.24], [1.95, 5.97, 41.24], [1.96, 7.39, 39.25], [-0.0, 8.84, 39.25], [3.91, 10.29, 37.26], [1.95, 5.97, 37.26], [1.96, 7.41, 35.22], [0.0, 8.9, 35.2], [0.0, 10.39, 33.21], [1.97, 5.93, 33.19], [1.65, 7.24, 31.11], [3.74, 8.88, 31.26], [-0.0, 4.91, 52.7], [1.96, 0.31, 53.41], [1.96, 1.58, 51.29], [0.0, 3.04, 51.17], [0.0, 4.51, 49.18], [1.96, 0.2, 49.22], [1.96, 1.6, 47.21], [-0.0, 3.05, 47.21], [3.91, 4.5, 45.22], [1.95, 0.17, 45.22], [1.96, 1.6, 43.23], [-0.0, 3.05, 43.23], [3.91, 4.5, 41.24], [1.95, 0.17, 41.24], [1.96, 1.6, 39.25], [-0.0, 3.05, 39.25], [3.91, 4.5, 37.26], [1.95, 0.17, 37.26], [1.95, 1.65, 35.35], [3.9, 3.09, 35.28], [0.01, 4.49, 33.26], [1.96, 0.07, 33.53], [1.94, 1.72, 31.87], [-0.02, 2.93, 31.25]], "largest_force_eV_per_A": 0.023}, "notes_on_the_results": {"warnings": ["BaTi₂O₅'s bare levels, and so the dipole, are those of its partly filled plane, and may be far from a real surface's. So may the line-up, where the crystals hardly bond."]}, "run_times": ["structure search with the learned potential PET-MAD and D3 (192 atoms): 913 s on 16 vCPUs (AMD EPYC).", "r²SCAN+rVV10 potentials and edges of a bulk crystal in our DFT code, 2 runs (4 to 24 atoms): 7 to 16 s each on 16 vCPUs (AMD EPYC, Intel Xeon).", "HSE06 band edges of a bulk crystal in our DFT code (24 atoms): 11 s on 60 vCPUs (AMD EPYC).", "HSE06 band edges of a bulk crystal in our DFT code (4 atoms): 9 s on 16 vCPUs (AMD EPYC).", "r²SCAN+rVV10 relaxation of a slab in our DFT code, 7 runs (72 to 192 atoms): 107 to 1,069 s each on 16 vCPUs (AMD EPYC, Intel Xeon).", "r²SCAN+rVV10 single point of a slab in our DFT code, 7 runs (72 to 192 atoms): 50 to 996 s each on 16 vCPUs (AMD EPYC, Intel Xeon)."]}